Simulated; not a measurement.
{"series": "Adsorption of the compounds MCp2Me2 on hydroxylated α-Al₂O₃(0001), with 15.3 bridging OH per nm²", "what_changes": "the central atom M", "about": "These values are gathered from the members' own records, and the series may have further members that aren't given here. A pair of members is compared in the methods that have both. The methods disagree on it if two put it in opposite orders, each by more than any stated margin, and it's otherwise too close to tell if one is within that margin. Signs are counted likewise. A percentage is null where the mean size is within the margin. Agreement between methods doesn't show that they're right.", "quantities": [{"quantity": "adsorption energy, in eV", "methods_and_checks": ["Plane-wave PAW DFT, with one adsorbate in a periodic slab's cell. A learned potential proposed the poses, r²SCAN+rVV10 relaxed the best, and the other functionals took its lowest structure, which they relaxed again on metals and left as it was elsewhere, so another form may be lower in them. Each value is for the lowest structure found in which the adsorbate stays whole, counted from the clean slab and the free adsorbate, and is negative for binding. A member that reacted in every start, or in effect in its lowest structure, is missing. Reactions weren't searched for and no barrier was calculated, so a member with no remark on a lower product may be only metastable too. Members can also differ in their cell, as each one's coverage shows, and unlike surfaces in their slab's thickness and in how fully they're ended."], "members": [{"member": "TiCp2Me2", "note": "0.7 per nm²; no bond to the surface; its class is unchecked against measurements", "r²SCAN+rVV10": -0.86, "rev-vdW-DF2": -0.74, "RPBE-D3": -0.89, "HSE06-D3": -0.98, "ωB97M-V": -0.94}, {"member": "ZrCp2Me2", "note": "0.7 per nm²; no bond to the surface; its class is unchecked against measurements", "r²SCAN+rVV10": -0.88, "rev-vdW-DF2": -0.75, "RPBE-D3": -0.91, "HSE06-D3": -1.04, "ωB97M-V": -0.93}, {"member": "HfCp2Me2", "note": "0.7 per nm²; no bond to the surface; its class is unchecked against measurements", "r²SCAN+rVV10": -0.92, "rev-vdW-DF2": -0.79, "RPBE-D3": -0.95, "HSE06-D3": -1.06, "ωB97M-V": -1.0}], "agreement": {"margin": 0.05, "all methods": {"on_each_member's_sign": {"agree": 3, "disagree": 0}, "on_each_pair's_order": {"agree": 0, "disagree": 0, "too_close_to_tell": 3}}, "rev-vdW-DF2 against r²SCAN+rVV10": {"on_each_member's_sign": {"agree": 3, "disagree": 0}, "on_each_pair's_order": {"agree": 0, "disagree": 0, "too_close_to_tell": 3}, "mean_difference": 0.127, "mean_absolute_difference_as_percent_of_the_mean_size": 14.3, "mean_absolute_difference_in_changes_between_members_as_percent_of_their_mean_size": null}, "RPBE-D3 against r²SCAN+rVV10": {"on_each_member's_sign": {"agree": 3, "disagree": 0}, "on_each_pair's_order": {"agree": 1, "disagree": 0, "too_close_to_tell": 2}, "mean_difference": -0.03, "mean_absolute_difference_as_percent_of_the_mean_size": 3.4, "mean_absolute_difference_in_changes_between_members_as_percent_of_their_mean_size": null}, "HSE06-D3 against r²SCAN+rVV10": {"on_each_member's_sign": {"agree": 3, "disagree": 0}, "on_each_pair's_order": {"agree": 1, "disagree": 0, "too_close_to_tell": 2}, "mean_difference": -0.14, "mean_absolute_difference_as_percent_of_the_mean_size": 15.8, "mean_absolute_difference_in_changes_between_members_as_percent_of_their_mean_size": null}, "ωB97M-V against r²SCAN+rVV10": {"on_each_member's_sign": {"agree": 3, "disagree": 0}, "on_each_pair's_order": {"agree": 1, "disagree": 0, "too_close_to_tell": 2}, "mean_difference": -0.07, "mean_absolute_difference_as_percent_of_the_mean_size": 7.9, "mean_absolute_difference_in_changes_between_members_as_percent_of_their_mean_size": null}}}]}